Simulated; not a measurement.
{"series": "Adsorption of the secondary amines on Si(100)-(2×1), with one OH and one H on each dimer, and every OH on the same side of the row", "what_changes": "the alkyl groups", "about": "These values are gathered from the members' own records, and the series may have further members that aren't given here. A pair of members is compared in the methods that have both. The methods disagree on it if two put it in opposite orders, each by more than any stated margin, and it's otherwise too close to tell if one is within that margin. Signs are counted likewise. A percentage is null where the mean size is within the margin. Agreement between methods doesn't show that they're right.", "quantities": [{"quantity": "adsorption energy, in eV", "methods_and_checks": ["Plane-wave PAW DFT, with one adsorbate in a periodic slab's cell. A learned potential proposed the poses, r²SCAN+rVV10 relaxed the best, and the other functionals took its lowest structure, which they relaxed again on metals and left as it was elsewhere, so another form may be lower in them. Each value is for the lowest structure found in which the adsorbate stays whole, counted from the clean slab and the free adsorbate, and is negative for binding. A member that reacted in every start, or in effect in its lowest structure, is missing. Reactions weren't searched for and no barrier was calculated, so a member with no remark on a lower product may be only metastable too. Members can also differ in their cell, as each one's coverage shows, and unlike surfaces in their slab's thickness and in how fully they're ended."], "members": [{"member": "HNMe2", "note": "0.8 per nm²; hydrogen-bonded; counted from a metastable form of the clean slab; its class is unchecked against measurements", "r²SCAN+rVV10": -0.84, "rev-vdW-DF2": -0.84, "RPBE-D3": -0.78, "HSE06-D3": -0.84, "ωB97M-V": -0.76}, {"member": "HNEtMe", "note": "0.8 per nm²; hydrogen-bonded; counted from a metastable form of the clean slab; its class is unchecked against measurements", "r²SCAN+rVV10": -0.91, "rev-vdW-DF2": -0.91, "RPBE-D3": -0.85, "HSE06-D3": -0.91, "ωB97M-V": -0.83}, {"member": "HNEt2", "note": "0.8 per nm²; hydrogen-bonded; counted from a metastable form of the clean slab; its class is unchecked against measurements", "r²SCAN+rVV10": -0.92, "rev-vdW-DF2": -0.92, "RPBE-D3": -0.86, "HSE06-D3": -0.94, "ωB97M-V": -0.89}], "agreement": {"margin": 0.05, "all methods": {"on_each_member's_sign": {"agree": 3, "disagree": 0}, "on_each_pair's_order": {"agree": 2, "disagree": 0, "too_close_to_tell": 1}}, "rev-vdW-DF2 against r²SCAN+rVV10": {"on_each_member's_sign": {"agree": 3, "disagree": 0}, "on_each_pair's_order": {"agree": 2, "disagree": 0, "too_close_to_tell": 1}, "mean_difference": 0.0, "mean_absolute_difference_as_percent_of_the_mean_size": 0.0, "mean_absolute_difference_in_changes_between_members_as_percent_of_their_mean_size": 0.0}, "RPBE-D3 against r²SCAN+rVV10": {"on_each_member's_sign": {"agree": 3, "disagree": 0}, "on_each_pair's_order": {"agree": 2, "disagree": 0, "too_close_to_tell": 1}, "mean_difference": 0.06, "mean_absolute_difference_as_percent_of_the_mean_size": 6.7, "mean_absolute_difference_in_changes_between_members_as_percent_of_their_mean_size": 0.0}, "HSE06-D3 against r²SCAN+rVV10": {"on_each_member's_sign": {"agree": 3, "disagree": 0}, "on_each_pair's_order": {"agree": 2, "disagree": 0, "too_close_to_tell": 1}, "mean_difference": -0.00667, "mean_absolute_difference_as_percent_of_the_mean_size": 0.7, "mean_absolute_difference_in_changes_between_members_as_percent_of_their_mean_size": 25.0}, "ωB97M-V against r²SCAN+rVV10": {"on_each_member's_sign": {"agree": 3, "disagree": 0}, "on_each_pair's_order": {"agree": 2, "disagree": 0, "too_close_to_tell": 1}, "mean_difference": 0.0633, "mean_absolute_difference_as_percent_of_the_mean_size": 7.1, "mean_absolute_difference_in_changes_between_members_as_percent_of_their_mean_size": 62.5}}}]}